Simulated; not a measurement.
{"material": "R-3m PtCoO₂(0001) on P2₁2₁2₁ Ag₂GeO₃(001)", "family": "metals on semiconductors and insulators", "design": {"substrate": "Ag2GeO3", "film": "PtCoO2", "fit": 1}, "method": "One abrupt interface between two stoichiometric slabs in vacuum, at 0 K, with the film strained to the substrate. Indices are on the axes of each space group's standard setting. Each crystal was relaxed beforehand in r²SCAN+rVV10 in VASP. The learned potential PET-MAD ranked its faces and endings, and with D3 chose the arrangement, and but for magnetic metals and some other magnets set the film's thinning and inner displacements and each slab's far face, which DFT holds as they are. r²SCAN+rVV10 in our DFT code (PAW, 480 eV, dipole correction) relaxed up to 6 Å on each side of the interface, and the same atoms of each slab alone, for up to three pairs of endings. The values are those of the pair with the highest work of separation less the cost of its two cuts, which is the potential's less what the bare slabs gain in DFT. Band edges are those of the unstrained bulk crystals in HSE06, plus any spin–orbit shift from r²SCAN in VASP, lined up by the atoms' potentials in each slab's middle, and followed to the interface along any field there.", "check_against_measurements": {"summary": "The barriers were compared with published measurements on 249 pairs, whatever face was measured and with a pair's two barriers related by its measured gap, and were 0.45 eV off for electrons and 0.53 for holes (root mean square), with the largest misses on wide gaps. Their differences between two substrates under one metal beat predicting none, though for electrons only narrowly without the gaps of over 5 eV, but those between two metals on one substrate didn't: they were 0.44 eV off against 0.38, though 70% of those measured at 0.2 eV or more had the right sign. The works were compared with those of 62 pairs, mostly from liquid drops on ceramics or glass and then raised by 28% (the median by which the solid metals' calculated surface energies exceed their liquids' measured surface tensions), and were 0.76 J/m² too high on average, most of all on nitrides, SiC and diamond, and their differences were worse than predicting none (1.04 against 0.54 J/m²). The dipole is unchecked. Where two metals' barriers were calculated to differ by 0.65 eV or more, the measured difference was typically a third of that, so a ranking of metals is the calculation's, and may not hold in real contacts. The 25 electron barriers that were calculated at 0.6 eV or less, with 1.5 eV or more for holes, were 0.5 eV too low on average. About a fifth of the library was added after this comparison: most of its magnets, ordered alloys and semimetals, every crystal of over 24 atoms, and those with Pr, Nd or a noble gas. Eleven electron barriers with those metals, seven of them Cr's, were then 0.77 eV off, or 0.43 without Cr on BN, which was 2.2 eV too low. Three more were stopped unfinished.", "properties": {"electron barrier": {"bar": "missed, with an error in a change of substrate of 0.63 eV, against a bar of 0.40 and 1.31 for predicting no change", "least_change_taken_as_resolved": "0.65 eV"}, "hole barrier": {"bar": "missed, with an error in a change of substrate of 0.80 eV, against a bar of 0.40 and 1.71 for predicting no change", "least_change_taken_as_resolved": "0.8 eV"}}, "failed": {"a barrier's change between two metals on one substrate": "an error of 0.44 eV, against a bar of 0.40 and 0.38 for predicting no change", "work of separation": "an error in a change of 1.04 J/m², against a bar of 0.45 and 0.54 for predicting no change"}}, "known_limit": "Against measurements of liquid metals on crystals with a gap, this method's works of separation did worse than predicting no change. They are those of ideal, clean faces, and can be many times the measured ones, above all on diamond, SiC and nitrides.", "warnings": ["Nothing tests how far the two crystals would react in time, or whether this interface could be grown. Other faces, endings or oxygen contents can give very different values."], "caution": "Some of these results are doubtful; see the notes after them.", "substrate": {"formula": "Ag2GeO3", "space_group": "P2_12_12_1", "lattice_lengths_A": [4.652, 6.931, 10.489], "face": "(001)", "cells_in_the_ending": 1, "outer_planes_before_relaxing": "AgO, Ag at 1.1 Å, GeO₂ at 1.8 Å, GeO₂ at 2.9 Å", "on_the_relaxed_bare_face": "each element's outermost atom lies at a depth of 0.0 Å for O, 0.6 Å for Ag and 1.5 Å for Ge", "hse06_gap_eV": 1.24, "r2scan_rvv10_gap_without_spin_orbit_coupling_eV": 0.4, "spin_orbit_coupling_included": true, "bare_ionisation_energy_eV": 7.03, "bare_electron_affinity_eV": 5.79}, "film": {"formula": "PtCoO2", "space_group": "R-3m", "lattice_lengths_A": [2.815, 2.815, 17.819], "face": "(0001)", "cells_in_the_ending": 1, "outer_planes_before_relaxing": "Pt, O at 2.0 Å, Co at 3.0 Å", "on_the_relaxed_bare_face": "each element's outermost atom lies at a depth of 0.0 Å for Pt, 2.1 Å for O and 3.1 Å for Co", "note": "The lattice lengths are the unstrained crystal's, and the bare levels the strained film's.", "bare_work_function_eV": 5.52}, "fit": "10 cells of PtCoO₂(0001) on 2 of Ag₂GeO₃(001), with [10-10] along [100], in 64.5 Å² and 200 atoms; the film is strained by −1.5% and −4.6% in the plane and +1.5% along its normal", "values": {"electron_barrier_eV": 0.03, "hole_barrier_eV": 1.21, "work_of_separation_J_per_m2": 2.96, "shortest_distance_across_A": 1.99, "interface_dipole_eV": -0.3}, "standard_errors": {"electron_barrier_eV": 0.2, "hole_barrier_eV": 0.2, "interface_dipole_eV": 0.2}, "definitions": {"electron_barrier_eV": "The substrate's conduction edge less the Fermi level.", "hole_barrier_eV": "The Fermi level less the substrate's valence edge.", "work_of_separation_J_per_m2": "The energy to part the interface into two relaxed slabs, with the film still strained.", "shortest_distance_across_A": "The shortest distance between an atom of the substrate and one of the film.", "interface_dipole_eV": "How far joining raises the film's levels against the substrate's, from where a common vacuum level puts them.", "standard_errors": "Rough allowances for tied endings, a field in a slab, charge in r²SCAN's bands or a semimetal's gap on the k-mesh. They aren't statistical, and leave out the method's own error."}, "search": ["the learned potential PET-MAD, with D3's dispersion, relaxed 32 placings of 2 pairs of endings, and has a work of separation of 2.89 J/m² for this one", "Ag₂GeO₃ ends, before relaxing and in one cell of its face, in AgO, Ag at 1.1 Å, GeO₂ at 1.8 Å, GeO₂ at 2.9 Å", "PtCoO₂ ends, before relaxing and in one cell of its face, in Pt, O at 2.0 Å, Co at 3.0 Å"], "other_endings": [], "bonding": "shortest distance across 1.99 Å (Pt–O, the film's atom first); contacts within 1.17 times their covalent radii and 0.7 Å of both atoms' shortest: Pt–O 3.1 per nm² at 1.99–2.00 Å, Pt–Ag 15.5 per nm² at 2.61–2.98 Å", "structure": {"cell_A": [[4.652, 0.0, 0.0], [0.0, 13.861, 0.0], [0.0, 0.0, 50.4]], "symbols": "Ag O Ag Ge O O O O Ge Ag O Ag Ag O Ag Ge O O O O Ge Ag O Ag Ag O Ag Ge O O O O Ge Ag O Ag Ag O Ag Ge O O O O Ge Ag O Ag Ag O Ag Ge O O O O Ge Ag O Ag Ag O Ag Ge O O O O Ge Ag O Ag Ag O Ag Ge O O O O Ge Ag O Ag Ag O Ag Ge O O O O Ge Ag O Ag Ag O Ag Ge O O O O Ge Ag O Ag Ag O Ag Ge O O O O Ge Ag O Ag O Co O Pt O Co O Pt O Co O Pt O Co O Pt O Co O Pt O Co O Pt O Co O Pt O Co O Pt O Co O Pt O Co O Pt O Co O Pt O Co O Pt O Co O Pt O Co O Pt O Co O Pt O Co O Pt O Co O Pt O Co O Pt O Co O Pt O Co O Pt", "substrate_atoms": 120, "positions_from_the_learned_potential_A": [[2.29, 1.2, 7.26], [1.12, 6.43, 6.62], [4.61, 2.59, 8.02], [0.32, 6.1, 8.08], [3.81, 4.72, 8.12], [4.15, 0.56, 8.74], [2.0, 2.81, 9.02], [1.41, 5.65, 9.46], [2.62, 4.37, 9.42], [2.79, 0.8, 10.31], [3.32, 4.38, 11.04], [0.12, 2.71, 11.25], [4.64, 6.12, 11.69], [1.4, 0.98, 11.9], [1.9, 4.35, 12.81], [2.22, 0.9, 13.45], [3.37, 2.28, 13.48], [3.01, 6.32, 13.71], [0.69, 4.08, 14.53], [1.04, 1.19, 14.76], [4.55, 2.56, 14.79], [4.23, 6.05, 15.44], [3.72, 2.49, 16.34], [2.24, 4.2, 16.49], [2.41, 0.74, 17.0], [0.93, 5.96, 17.15], [0.42, 2.58, 18.05], [0.11, 6.03, 18.69], [3.61, 4.65, 18.73], [3.96, 0.61, 18.95], [1.64, 2.85, 19.78], [1.29, 5.74, 20.0], [2.43, 4.37, 20.04], [2.75, 0.88, 20.68], [3.25, 4.44, 21.58], [0.09, 2.73, 21.73], [4.56, 6.19, 22.24], [1.4, 0.98, 22.39], [1.9, 4.35, 23.29], [2.22, 0.9, 23.94], [3.37, 2.28, 23.97], [3.01, 6.32, 24.2], [0.69, 4.08, 25.02], [1.04, 1.19, 25.25], [4.55, 2.56, 25.28], [4.23, 6.05, 25.93], [3.68, 2.5, 26.79], [2.24, 4.28, 27.0], [2.44, 0.74, 27.53], [0.91, 6.01, 27.74], [0.41, 2.59, 28.42], [0.17, 5.97, 29.34], [3.62, 4.65, 29.2], [3.94, 0.52, 29.58], [1.76, 2.66, 30.04], [1.36, 5.53, 30.63], [2.5, 4.16, 30.51], [2.42, 0.35, 31.43], [3.63, 3.92, 31.8], [0.13, 1.76, 31.43], [2.29, 8.13, 7.26], [1.12, 13.36, 6.62], [4.61, 9.52, 8.02], [0.32, 13.03, 8.08], [3.81, 11.65, 8.12], [4.15, 7.49, 8.74], [2.0, 9.74, 9.02], [1.41, 12.58, 9.46], [2.62, 11.3, 9.42], [2.79, 7.73, 10.31], [3.32, 11.31, 11.04], [0.12, 9.64, 11.25], [4.64, 13.05, 11.69], [1.4, 7.91, 11.9], [1.9, 11.28, 12.81], [2.22, 7.83, 13.45], [3.37, 9.21, 13.48], [3.01, 13.25, 13.71], [0.69, 11.01, 14.53], [1.04, 8.12, 14.76], [4.55, 9.49, 14.79], [4.23, 12.98, 15.44], [3.72, 9.42, 16.34], [2.24, 11.13, 16.49], [2.41, 7.67, 17.0], [0.93, 12.89, 17.15], [0.42, 9.51, 18.05], [0.11, 12.96, 18.69], [3.61, 11.58, 18.73], [3.96, 7.54, 18.95], [1.64, 9.78, 19.78], [1.29, 12.67, 20.0], [2.43, 11.3, 20.04], [2.75, 7.81, 20.68], [3.25, 11.37, 21.58], [0.09, 9.66, 21.73], [4.56, 13.12, 22.24], [1.4, 7.91, 22.39], [1.9, 11.28, 23.29], [2.22, 7.83, 23.94], [3.37, 9.21, 23.97], [3.01, 13.25, 24.2], [0.69, 11.01, 25.02], [1.04, 8.12, 25.25], [4.55, 9.49, 25.28], [4.23, 12.98, 25.93], [3.72, 9.36, 26.82], [2.24, 11.14, 26.94], [2.48, 7.61, 27.55], [0.93, 12.94, 27.6], [0.47, 9.43, 28.48], [0.1, 12.92, 29.14], [3.65, 11.53, 29.05], [4.09, 7.49, 29.73], [1.91, 9.65, 30.12], [1.33, 12.51, 30.36], [2.55, 11.23, 30.44], [2.61, 7.59, 31.45], [3.6, 11.68, 31.75], [0.22, 9.28, 31.53], [0.44, 12.04, 43.78], [1.2, 10.65, 42.86], [1.96, 9.26, 41.82], [1.96, 9.26, 39.85], [1.96, 9.27, 37.85], [0.38, 12.03, 36.83], [1.15, 10.66, 35.87], [1.13, 10.57, 33.77], [0.44, 0.95, 43.78], [1.2, 13.42, 42.86], [1.96, 12.03, 41.82], [1.96, 12.03, 39.85], [1.95, 12.04, 37.84], [0.4, 0.94, 36.84], [1.14, 13.4, 35.85], [1.2, 13.46, 33.75], [2.76, 13.42, 43.78], [3.53, 12.04, 42.86], [4.28, 10.65, 41.82], [4.28, 10.64, 39.85], [4.28, 10.65, 37.84], [2.71, 13.41, 36.83], [3.47, 12.03, 35.79], [3.47, 11.94, 33.75], [0.44, 3.72, 43.78], [1.2, 2.33, 42.86], [1.96, 0.95, 41.82], [1.96, 0.94, 39.85], [1.97, 0.94, 37.84], [0.39, 3.71, 36.84], [1.17, 2.34, 35.87], [1.15, 2.32, 33.79], [2.76, 2.33, 43.78], [3.53, 0.95, 42.86], [4.28, 13.42, 41.82], [4.28, 13.42, 39.85], [4.28, 13.42, 37.84], [2.73, 2.33, 36.84], [3.48, 0.94, 35.87], [3.51, 0.97, 33.76], [0.44, 6.49, 43.78], [1.2, 5.1, 42.86], [1.96, 3.72, 41.82], [1.96, 3.71, 39.85], [1.96, 3.71, 37.84], [0.39, 6.48, 36.86], [1.15, 5.1, 35.87], [1.15, 5.13, 33.77], [2.76, 5.11, 43.78], [3.53, 3.72, 42.86], [4.28, 2.33, 41.82], [4.28, 2.33, 39.85], [4.29, 2.33, 37.85], [2.72, 5.09, 36.84], [3.47, 3.71, 35.82], [3.47, 3.77, 33.78], [0.44, 9.26, 43.78], [1.2, 7.88, 42.86], [1.96, 6.49, 41.82], [1.96, 6.49, 39.85], [1.96, 6.48, 37.85], [0.38, 9.26, 36.85], [1.14, 7.86, 35.88], [1.17, 7.84, 33.72], [2.76, 7.88, 43.78], [3.53, 6.49, 42.86], [4.28, 5.1, 41.82], [4.28, 5.1, 39.85], [4.28, 5.09, 37.85], [2.71, 7.87, 36.85], [3.48, 6.47, 35.88], [3.47, 6.51, 33.76], [2.76, 10.65, 43.78], [3.53, 9.26, 42.86], [4.28, 7.88, 41.82], [4.28, 7.87, 39.85], [4.28, 7.87, 37.85], [2.71, 10.65, 36.84], [3.46, 9.26, 35.88], [3.49, 9.19, 33.77]], "relaxed_positions_A": [[2.29, 1.2, 7.26], [1.12, 6.43, 6.62], [4.61, 2.59, 8.02], [0.32, 6.1, 8.08], [3.81, 4.72, 8.12], [4.15, 0.56, 8.74], [2.0, 2.81, 9.02], [1.41, 5.65, 9.46], [2.62, 4.37, 9.42], [2.79, 0.8, 10.31], [3.32, 4.38, 11.04], [0.12, 2.71, 11.25], [4.64, 6.12, 11.69], [1.4, 0.98, 11.9], [1.9, 4.35, 12.81], [2.22, 0.9, 13.45], [3.37, 2.28, 13.48], [3.01, 6.32, 13.71], [0.69, 4.08, 14.53], [1.04, 1.19, 14.76], [4.55, 2.56, 14.79], [4.23, 6.05, 15.44], [3.72, 2.49, 16.34], [2.24, 4.2, 16.49], [2.41, 0.74, 17.0], [0.93, 5.96, 17.15], [0.42, 2.58, 18.05], [0.11, 6.03, 18.69], [3.61, 4.65, 18.73], [3.96, 0.61, 18.95], [1.64, 2.85, 19.78], [1.29, 5.74, 20.0], [2.43, 4.37, 20.04], [2.75, 0.88, 20.68], [3.25, 4.44, 21.58], [0.09, 2.73, 21.73], [4.56, 6.19, 22.24], [1.4, 0.98, 22.39], [1.9, 4.35, 23.29], [2.22, 0.9, 23.94], [3.37, 2.28, 23.97], [3.01, 6.32, 24.2], [0.69, 4.08, 25.02], [1.04, 1.19, 25.25], [4.55, 2.56, 25.28], [4.23, 6.05, 25.93], [3.66, 2.51, 26.79], [2.22, 4.3, 26.97], [2.45, 0.74, 27.56], [0.92, 6.04, 27.75], [0.4, 2.59, 28.4], [0.16, 5.97, 29.34], [3.61, 4.66, 29.17], [3.93, 0.51, 29.6], [1.76, 2.65, 30.01], [1.35, 5.51, 30.61], [2.5, 4.14, 30.48], [2.43, 0.28, 31.43], [3.62, 3.93, 31.79], [0.16, 1.75, 31.41], [2.29, 8.13, 7.26], [1.12, 13.36, 6.62], [4.61, 9.52, 8.02], [0.32, 13.03, 8.08], [3.81, 11.65, 8.12], [4.15, 7.49, 8.74], [2.0, 9.74, 9.02], [1.41, 12.58, 9.46], [2.62, 11.3, 9.42], [2.79, 7.73, 10.31], [3.32, 11.31, 11.04], [0.12, 9.64, 11.25], [4.64, 13.05, 11.69], [1.4, 7.91, 11.9], [1.9, 11.28, 12.81], [2.22, 7.83, 13.45], [3.37, 9.21, 13.48], [3.01, 13.25, 13.71], [0.69, 11.01, 14.53], [1.04, 8.12, 14.76], [4.55, 9.49, 14.79], [4.23, 12.98, 15.44], [3.72, 9.42, 16.34], [2.24, 11.13, 16.49], [2.41, 7.67, 17.0], [0.93, 12.89, 17.15], [0.42, 9.51, 18.05], [0.11, 12.96, 18.69], [3.61, 11.58, 18.73], [3.96, 7.54, 18.95], [1.64, 9.78, 19.78], [1.29, 12.67, 20.0], [2.43, 11.3, 20.04], [2.75, 7.81, 20.68], [3.25, 11.37, 21.58], [0.09, 9.66, 21.73], [4.56, 13.12, 22.24], [1.4, 7.91, 22.39], [1.9, 11.28, 23.29], [2.22, 7.83, 23.94], [3.37, 9.21, 23.97], [3.01, 13.25, 24.2], [0.69, 11.01, 25.02], [1.04, 8.12, 25.25], [4.55, 9.49, 25.28], [4.23, 12.98, 25.93], [3.71, 9.38, 26.82], [2.23, 11.15, 26.93], [2.49, 7.62, 27.55], [0.91, 12.95, 27.61], [0.47, 9.43, 28.49], [0.09, 12.9, 29.15], [3.63, 11.5, 29.05], [4.09, 7.49, 29.75], [1.93, 9.61, 30.13], [1.32, 12.48, 30.34], [2.55, 11.2, 30.46], [2.61, 7.59, 31.43], [3.59, 11.79, 31.73], [0.22, 9.3, 31.51], [0.44, 12.03, 43.76], [1.2, 10.65, 42.85], [1.96, 9.26, 41.8], [1.96, 9.26, 39.83], [1.96, 9.26, 37.83], [0.39, 12.03, 36.8], [1.16, 10.65, 35.83], [1.15, 10.58, 33.73], [0.44, 0.94, 43.76], [1.2, 13.42, 42.85], [1.96, 12.03, 41.8], [1.96, 12.03, 39.83], [1.95, 12.03, 37.82], [0.39, 0.94, 36.81], [1.14, 13.4, 35.81], [1.22, 13.47, 33.73], [2.76, 13.42, 43.76], [3.53, 12.03, 42.85], [4.29, 10.65, 41.8], [4.28, 10.64, 39.83], [4.28, 10.65, 37.82], [2.72, 13.41, 36.8], [3.48, 12.02, 35.77], [3.48, 11.94, 33.73], [0.44, 3.72, 43.76], [1.2, 2.33, 42.85], [1.96, 0.94, 41.8], [1.96, 0.94, 39.83], [1.97, 0.93, 37.82], [0.39, 3.71, 36.81], [1.17, 2.34, 35.84], [1.14, 2.31, 33.76], [2.76, 2.33, 43.76], [3.53, 0.94, 42.85], [4.29, 13.42, 41.8], [4.28, 13.41, 39.83], [4.28, 13.41, 37.82], [2.72, 2.33, 36.82], [3.48, 0.94, 35.82], [3.52, 0.96, 33.75], [0.44, 6.49, 43.76], [1.2, 5.1, 42.85], [1.96, 3.72, 41.8], [1.96, 3.71, 39.83], [1.96, 3.71, 37.82], [0.39, 6.48, 36.83], [1.15, 5.09, 35.82], [1.14, 5.11, 33.77], [2.76, 5.1, 43.76], [3.53, 3.72, 42.85], [4.29, 2.33, 41.8], [4.28, 2.33, 39.83], [4.29, 2.32, 37.83], [2.72, 5.09, 36.81], [3.47, 3.71, 35.79], [3.46, 3.77, 33.77], [0.44, 9.26, 43.76], [1.2, 7.87, 42.85], [1.96, 6.49, 41.8], [1.96, 6.48, 39.83], [1.96, 6.47, 37.83], [0.39, 9.25, 36.82], [1.14, 7.86, 35.83], [1.22, 7.83, 33.72], [2.76, 7.88, 43.76], [3.53, 6.49, 42.85], [4.29, 5.1, 41.8], [4.28, 5.1, 39.83], [4.28, 5.09, 37.83], [2.71, 7.87, 36.82], [3.49, 6.47, 35.83], [3.47, 6.53, 33.74], [2.76, 10.65, 43.76], [3.53, 9.26, 42.85], [4.29, 7.87, 41.8], [4.28, 7.87, 39.83], [4.28, 7.87, 37.83], [2.72, 10.65, 36.81], [3.46, 9.26, 35.84], [3.53, 9.22, 33.75]], "largest_force_eV_per_A": 0.063}, "notes_on_the_results": {"warnings": ["The Fermi level has reached r²SCAN's own conduction band, whose carriers hold it back, so the barriers are less sure. The edges are read just behind the relaxed atoms.", "The joined cell has rearranged, moving an atom of Ag in Ag₂GeO₃ by 1.3 Å, and another search could end elsewhere."]}, "run_times": ["structure search with the learned potential PET-MAD and D3 (200 atoms): 322 s on 16 vCPUs (AMD EPYC).", "r²SCAN+rVV10 potentials and edges of a bulk crystal in our DFT code (24 atoms): 10 s on 16 vCPUs (AMD EPYC).", "HSE06 band edges of a bulk crystal in our DFT code (24 atoms): 21 s on 60 vCPUs (AMD EPYC).", "r²SCAN+rVV10 relaxation of a slab in our DFT code, 3 runs (80 to 200 atoms): 160 to 2,193 s each on 16 vCPUs (Intel Xeon).", "r²SCAN+rVV10 single point of a slab in our DFT code (200 atoms): 385 s on 60 vCPUs (Intel Xeon).", "r²SCAN+rVV10 single point of a slab in our DFT code, 2 runs (80 to 120 atoms): 89 to 190 s each on 16 vCPUs (Intel Xeon)."]}